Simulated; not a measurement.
{"film": "amorphous Ga–Zn oxide (Ga:Zn = 1:1)", "defect": "one added F", "series": "Added F atoms in amorphous Ga–Zn oxide (Ga:Zn = 1:1), from site to site", "method": "Plane-wave PAW DFT in our DFT code, at the one k-point (¼, ¼, ¼) and at the film's own fixed lattice. r²SCAN found the structures, with the middle of a smooth cutoff at 330 eV in the searches and then at 540 eV. HSE06, DD-PBE0 and HISS are single points at those structures, at 510 eV. DD-PBE0 has 1/ε∞ = 0.306 of exact exchange, by the film's calculated ε∞, and HISS is a double range-separated hybrid. An even number of electrons was relaxed without spin, and then tested for a lower magnetic state in r²SCAN, but not in the hybrids. \"HSE06, relaxed\" is no single point, but has each structure converged again in HSE06. At each charge DFT relaxed starting structures about the site. Where a first round of those gave a form of the wanted sort, with an even number of electrons, a learned potential proposed more. The lowest form of that sort was taken, which needn't be the lowest in the cell. Where hops were searched, it then settled, step by step, into any lower minimum that it reaches with its charge kept, either over less than 0.2 eV or, if that minimum is no hop away, by a way no higher than its lowest hop. The film wasn't annealed about it. Only the ion F⁻ was searched, between the film's atoms or in the place of an O that it pushes out. The first starts lay within about 3.5 Å of the chosen O, and were followed wherever they relaxed to. A hop moves the defect by over 1.5 Å, or changes which anions are bonded to each other. It keeps its charge all the way, and in r²SCAN has a barrier back of at least 0.15 eV. Ways on which the charge leaves for a band weren't aimed at, and don't count. A move of under 2.5 Å counts only if the ion both loses a metal and gains one. Changing places with an O was hardly searched. A hop may only cross the void that it's in, and leaving that can take several times as much, so the lowest doesn't show how mobile it is. A hop's barrier is r²SCAN's highest saddle over the start, with no zero-point energy or correction for images. Where it has several, those within 0.1 eV of that one were tested too, and some lower ones, as where its prefactor is large. Its rate adds the waiting time over any of them that lengthens the wait by a quarter or more in some method. An untested one may still be the slowest. A rate is along that one way, and counts no time in any minimum but the start. A hop's end may fall further. A single hop may be undone, so these aren't the activation energies of diffusion. Climbing-image nudged elastic bands (NEBs) ran towards the likeliest neighbouring minima. A saddle was sought at each hump, and any that converged was relaxed down both sides, until saddles, or NEBs with no hump, joined the two ends, or a few rounds had run. The lowest hops found are given, with each sort of end in turn. Rates are from harmonic transition-state theory with quantum modes and no thermal expansion, times Skodje and Truhlar's tunnelling factor for a parabolic barrier. A prefactor is one saddle's rate divided by exp(−barrier/kT), so it includes the zero-point energy, which the barrier leaves out. Every method's rate has r²SCAN's prefactor, in which any other mode within 15 cm⁻¹ of zero counts as 15. The modes are the whole cell's, at the lower cutoff. Structures and charges are r²SCAN's. A way that was still unjoined after a few rounds of NEBs was dropped, unless those put it under every joined hop, in which case more were run. In, Ga and Zn count as bonded to O, F or N within 2.65, 2.35 and 2.5 Å, and to Cl within 0.35 more. Two anions are bonded within 2.1 Å, or 2.3 with Cl. A metal's count of O leaves out an added O₂. Its bond to O is broken or made if it passes that length by 0.15 Å on both sides.", "film's_making": "The film is modelled by 8 cubic, periodic and stoichiometric cells of 162 atoms, with no surface and no hydrogen of their own. A learned potential cooled each from a melt, at 10 K/ps from 1,900 to 700 K, at no pressure. r²SCAN relaxed the cells to zero pressure, though a cube keeps a shear stress of about 1 GPa, and aged them: it put a vacancy (neutral, and +2) or a proton at each O, or a hydride beside each metal atom, relaxed, undid that and relaxed again, and kept any form that was over 0.04 eV lower with no O–O or metal–metal bond. A wider search can still find lower ones. A sputtered or ALD film isn't made so, and its structure may differ.", "known_errors": "At 14 sites of seven such defects in two compositions, r²SCAN's search was repeated with about twice the starts and paths. Two, of F and Cl in an O's place, found lower starts and hadn't ended. Of the others' 14 lowest barriers, eight stayed within 0.05 eV, and six fell, by 3 to 23%, so a lower hop is often missed. Converged again in cells four times as large, in r²SCAN at the lower cutoff, 13 barriers moved by 0.06 eV (root mean square; 4% of their mean), and one of them by about 20%. Another, which moves 26 atoms, didn't converge there. At the same structures, 94 r²SCAN barriers, none of them O₂'s, differed in VASP by 0.05 eV (root mean square; 4% of their mean), and the oxide ion's by 9%. Against the RPA at the same structures, 131 barriers of F, Cl, N₂ and the oxide ion differed by 8% in r²SCAN, 4% in HSE06, 5% in DD-PBE0 and 14% in HISS (root mean squares, over their mean of 1.3 eV). These defects' prefactors weren't tested, and nor was the harmonic approximation.", "lab_check": "We know of no measured barrier or rate that is surely this defect's, so these values are unchecked.", "cell": {"atoms": "Ga36 Zn36 O90", "side_Å": 12.61, "film's_density_g/cm³": 5.17}, "site": "cell 1, site 110, an O that was chosen at random, apart from its cell's others", "charges": [{"charge": "−1", "start": {"it_is": "a fluoride ion", "its_anions": [{"atom": "F", "its_metals_(and_how_many_O_each_has)": "Zn at 1.95 Å (3 O), Zn at 1.97 Å (3 O), Zn at 2.43 Å (4 O)", "Bader_charge_e": -0.79}]}, "search": "21 relaxations at neighbouring places, 28 NEBs and 30 saddles, some of which may be the same", "hops": [{"hop": "F moves to another place", "its_move_Å": 3.09, "its_metals": {"kept": "none", "lost": "Zn3", "gained": "GaZn2"}, "saddles_on_the_way": 3, "film's_change": {"furthest_move": "F by 3.09 Å", "move_over_0.5_Å": "1 F, 12 O, 5 Zn and 4 Ga", "bonds_broken": "1 Ga–O and 4 Zn–O", "bonds_made": "2 Ga–O and 7 Zn–O"}, "saddle": {"its_unstable_mode_moves_most": "F", "its_anions": [{"atom": "F", "its_metals_(and_how_many_O_each_has)": "Zn at 1.98 Å (3 O), Zn at 2.26 Å (4 O)", "Bader_charge_e": -0.8}], "atoms_within_3.5_Å_of_the_moving_F_xyz": "F 0.00 0.00 0.00; Zn -1.53 1.16 0.48; Zn 1.72 -0.26 -1.44; Zn 0.78 -0.64 2.36; O 1.21 -2.09 -0.88; O -0.62 1.18 2.23; O 0.46 1.02 -2.40; O 1.72 2.05 0.25; Zn 0.44 2.56 -1.16; O -0.83 -1.81 2.10; O -2.90 -0.16 0.49; Ga 1.10 2.09 1.96; Ga -2.26 -1.83 0.99; Zn -1.10 -0.02 -2.87; O -1.70 -2.67 -0.59; O -1.45 2.98 -0.27", "imaginary_wavenumber_cm⁻¹": 66}, "end": {"it_is": "a fluoride ion", "its_anions": [{"atom": "F", "its_metals_(and_how_many_O_each_has)": "Zn at 2.05 Å (5 O), Ga at 2.15 Å (4 O), Zn at 2.15 Å (4 O)", "Bader_charge_e": -0.8}]}, "end_over_the_start_eV": {"r²SCAN": 0.42, "HSE06": 0.59, "DD-PBE0": 0.69, "HISS": 0.93, "HSE06, relaxed": 0.6}, "barrier_eV": {"r²SCAN": 0.75, "HSE06": 0.89, "DD-PBE0": 0.97, "HISS": 1.12, "HSE06, relaxed": 0.9}, "barrier's_range_across_methods": {"eV": 0.37, "percent_of_their_mean": 40}, "zero-point_change_eV": -0.11, "other_saddles_that_slow_it": [{"over_r²SCAN's_highest_eV": {"r²SCAN": 0.0, "HSE06": 0.0, "DD-PBE0": 0.0, "HISS": 0.01}, "imaginary_wavenumber_cm⁻¹": 69, "zero-point_change_eV": -0.11, "prefactor_THz": {"100 °C": 210.0, "250 °C": 130.0, "400 °C": 110.0}}, {"over_r²SCAN's_highest_eV": {"r²SCAN": -0.13, "HSE06": -0.2, "DD-PBE0": -0.26, "HISS": -0.39}, "imaginary_wavenumber_cm⁻¹": 58, "zero-point_change_eV": -0.04, "prefactor_THz": {"100 °C": 66.0, "250 °C": 61.0, "400 °C": 60.0}}], "rates": {"100 °C": {"prefactor_THz": 420.0, "log10_of_the_rate_per_second": {"r²SCAN": 4.1, "HSE06": 2.1, "DD-PBE0": 1.0, "HISS": -1.1, "HSE06, relaxed": 2.0}, "range_in_decades": 5.2}, "250 °C": {"prefactor_THz": 270.0, "log10_of_the_rate_per_second": {"r²SCAN": 6.7, "HSE06": 5.3, "DD-PBE0": 4.5, "HISS": 3.1, "HSE06, relaxed": 5.3}, "range_in_decades": 3.7}, "400 °C": {"prefactor_THz": 220.0, "log10_of_the_rate_per_second": {"r²SCAN": 8.2, "HSE06": 7.2, "DD-PBE0": 6.5, "HISS": 5.4, "HSE06, relaxed": 7.1}, "range_in_decades": 2.8}}, "notes": ["Its rates count the other saddles given too, while the barrier and the prefactor beside them are those of r²SCAN's highest alone. A height over it is from single points at both saddles, as the search left them, with spin tested only at a narrow gap. Relaxed HSE06 takes HSE06's.", "Much of the cell rearranges on the way, so its barrier and prefactor may depend strongly on the cell's size."]}, {"hop": "F moves to another place", "its_move_Å": 2.95, "its_metals": {"kept": "none", "lost": "Zn3", "gained": "Ga2"}, "saddles_on_the_way": 3, "film's_change": {"furthest_move": "F by 2.95 Å", "move_over_0.5_Å": "1 F, 4 Zn, 1 Ga and 1 O", "bonds_broken": "1 Ga–O and 2 Zn–O", "bonds_made": "1 Ga–O and 5 Zn–O"}, "saddle": {"its_unstable_mode_moves_most": "F", "its_anions": [{"atom": "F", "its_metals_(and_how_many_O_each_has)": "Ga at 1.97 Å (4 O), Zn at 2.24 Å (4 O), Ga at 2.31 Å (4 O)", "Bader_charge_e": -0.82}], "atoms_within_3.5_Å_of_the_moving_F_xyz": "F 0.00 0.00 0.00; Ga -0.33 1.91 -0.36; Zn 0.44 -0.23 2.18; Ga -1.05 -2.06 0.10; O 0.16 1.72 1.60; O -0.24 -1.89 -1.56; O -0.45 1.30 -2.18; O 0.02 -2.05 1.61; Ga -0.45 -0.44 -2.66; O -2.69 -1.39 0.70; O -2.04 2.39 0.16; Zn 1.70 -2.05 -1.89; Zn -1.68 2.21 2.12", "imaginary_wavenumber_cm⁻¹": 110}, "end": {"it_is": "a fluoride ion", "its_anions": [{"atom": "F", "its_metals_(and_how_many_O_each_has)": "Ga at 2.01 Å (4 O), Ga at 2.03 Å (4 O)", "Bader_charge_e": -0.81}]}, "end_over_the_start_eV": {"r²SCAN": 0.78, "HSE06": 0.89, "DD-PBE0": 0.95, "HISS": 1.07, "HSE06, relaxed": 0.9}, "barrier_eV": {"r²SCAN": 1.1, "HSE06": 1.19, "DD-PBE0": 1.25, "HISS": 1.37, "HSE06, relaxed": 1.2}, "barrier's_range_across_methods": {"eV": 0.27, "percent_of_their_mean": 22}, "zero-point_change_eV": -0.08, "rates": {"100 °C": {"prefactor_THz": 590.0, "log10_of_the_rate_per_second": {"r²SCAN": -0.1, "HSE06": -1.3, "DD-PBE0": -2.1, "HISS": -3.7, "HSE06, relaxed": -1.4}, "range_in_decades": 3.6}, "250 °C": {"prefactor_THz": 450.0, "log10_of_the_rate_per_second": {"r²SCAN": 4.1, "HSE06": 3.2, "DD-PBE0": 2.6, "HISS": 1.5, "HSE06, relaxed": 3.1}, "range_in_decades": 2.6}, "400 °C": {"prefactor_THz": 410.0, "log10_of_the_rate_per_second": {"r²SCAN": 6.4, "HSE06": 5.7, "DD-PBE0": 5.2, "HISS": 4.4, "HSE06, relaxed": 5.6}, "range_in_decades": 2.0}}}], "barriers_of_the_other_hops_that_were_found,_in_r²SCAN_at_the_lower_cutoff_eV": [1.65, 1.76, 1.78, 2.08]}], "note_on_the_runs": "A run of rough relaxations has up to four, with the time of all and the steps of the longest.", "run_times": ["rough r²SCAN relaxations of a search, in our DFT code, 6 runs (163 atoms): 195 to 652 s each on 4 vCPUs (AMD EPYC, AMD EPYC 9755, Intel Xeon).", "rough r²SCAN bands, with their saddles and descents, in our DFT code, 28 runs (163 atoms): 283 to 2,836 s each on 4 vCPUs (AMD EPYC, AMD EPYC 9755, Intel Xeon).", "r²SCAN saddle search and single point, in our DFT code, 2 runs (163 atoms): 280 to 389 s each on 8 vCPUs (AMD EPYC 9755).", "single points in HSE06, DD-PBE0, HISS, with the search for lower states, in our DFT code, 4 runs (163 atoms): 37 to 52 s each on one H100.", "HSE06 saddle search and single point, in our DFT code, 2 runs (163 atoms): 23 to 29 s each on one H100.", "r²SCAN relaxation and single point, in our DFT code, 2 runs (163 atoms): 201 to 226 s each on 8 vCPUs (AMD EPYC 9755).", "HSE06 relaxation and single point, in our DFT code, 2 runs (163 atoms): 23 s each on one H100.", "the whole cell's rough r²SCAN force constants, by finite differences, in our DFT code, 5 runs (163 atoms): 174 to 244 s each on one H100.", "single points in r²SCAN, HSE06, DD-PBE0, HISS, with the search for lower states, in our DFT code, 3 runs (163 atoms): 39 to 57 s each on one H100."]}